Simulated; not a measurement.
{"film": "amorphous Ga–Zn oxide (Ga:Zn = 1:5)", "defect": "one H in an oxygen vacancy", "series": "Single H atoms in oxygen vacancies in amorphous Ga–Zn oxide (Ga:Zn = 1:5), from site to site", "method": "Plane-wave PAW DFT in our DFT code, at the one k-point (¼, ¼, ¼) and at the film's own fixed lattice. r²SCAN found the structures, with the middle of a smooth cutoff at 330 eV in the searches and then at 540 eV. HSE06, DD-PBE0 and HISS are single points at those structures, at 510 eV. DD-PBE0 has 1/ε∞ = 0.288 of exact exchange, by the film's calculated ε∞, and HISS is a double range-separated hybrid. An even number of electrons was relaxed without spin, and then tested for a lower magnetic state in r²SCAN, but in the hybrids only at saddles with a narrow gap. \"HSE06, relaxed\" is no single point, but has each structure converged again in HSE06. At each charge DFT relaxed starting structures about the site, and for a full shell that stayed there a learned potential proposed more. The lowest form at the site was taken, which needn't be the lowest in the cell. Where hops were searched, it then settled, step by step, into any lower minimum that it reaches with its electrons kept, either over less than 0.2 eV or, if that minimum is no hop away, by a way no higher than its lowest hop. Values are for the settled form unless they say otherwise. Only forms with the H on metal were searched, and a hydroxyl beside trapped electrons may lie lower. Further electrons count as the defect's if a metal within 4.2 Å of the H has a good share of them, so their trap may be a new bond beside it. Some starts at −1 moved metals or an O by 1 to 3 Å to make room for one, and how fast such a form arises is unknown. The learned potential followed up only the first round of those starts, and only where that gave a new or lower form. A hop moves an O or H by over 1.5 Å to another site, or changes what an H is bonded to. It keeps any trapped electrons at every minimum and saddle on its way, and in r²SCAN has a barrier back of at least 0.15 eV. Its barrier is r²SCAN's highest saddle over the start, with no zero-point energy or correction for images. Where it has several, those within 0.1 eV of that one were tested too, and some lower ones, as where its prefactor is large. Its rate adds the waiting time over any of them that lengthens the wait by a quarter or more in some method. An untested one may still be the slowest. A rate is along that one way, and counts no time in any minimum but the start. A hop's end may fall further. A single hop may be undone, so these aren't the activation energies of diffusion. Climbing-image nudged elastic bands (NEBs) ran towards the likeliest neighbouring minima. A saddle was sought at each hump, and any that converged was relaxed down both sides, until saddles, or NEBs with no hump, joined the two ends, or a few rounds had run. The lowest hops found are given, with each sort of end in turn. Rates are from harmonic transition-state theory with quantum modes and no thermal expansion, times Skodje and Truhlar's tunnelling factor for a parabolic barrier. A prefactor is one saddle's rate divided by exp(−barrier/kT), so it includes the zero-point energy, which the barrier leaves out. Every method's rate has r²SCAN's prefactor, in which any other mode within 15 cm⁻¹ of zero counts as 15. The modes are the whole cell's, at the lower cutoff. Structures and charges are r²SCAN's. In, Ga and Zn count as bonded to O within 2.65, 2.35 and 2.5 Å, and to H within 2.45, 2.2 and 2.25. A bond to O is broken or made if it passes that by 0.15 Å on both sides. Coordinates are in Å from the O, the vacant site, the H or the middle of two H.", "film's_making": "The film is modelled by 7 cubic, periodic and stoichiometric cells of 150 atoms, with no surface and no hydrogen of their own. A learned potential cooled each from a melt, at 30 K/ps from 1,900 to 700 K, at no pressure. Most compositions were cooled more slowly, but those like this one then tend to crystallise. 1 more of this film's cells was dropped for beginning to crystallise. r²SCAN relaxed the cells to zero pressure, though a cube keeps a shear stress of about 1 GPa, and aged them: it put a vacancy (neutral, and +2) or a proton at each O, or a hydride beside each metal atom, relaxed, undid that and relaxed again, and kept any form that was over 0.04 eV lower with no O–O or metal–metal bond. A wider search can still find lower ones. A sputtered or ALD film isn't made so, and its structure may differ.", "known_errors": "At 34 sites r²SCAN's search was repeated with twice the effort and another seed. Of their 50 lowest barriers, 37 stayed within 0.05 eV. The rest moved by a median of 24%, and three several-fold, mostly as the defect began in another form. At the full cutoff and with opposite finite differences, 12 hops' r²SCAN prefactors moved by 0.08 of a decade (root mean square; 20%), but the harmonic approximation itself wasn't tested. Converged again in cells eight times as large, in r²SCAN at the lower cutoff, 61 barriers moved by 0.10 eV (root mean square; 12% of their mean), and most where the defect rearranges the film widely. Nine more had saddles whose filled level lay over r²SCAN's conduction edge or within 0.3 eV of it, and at least four of those ionised. Even with their electrons kept at the defect, the nine fell by 25% on average (17% in HSE06 at those structures), and two by over 75%. At the same structures, 31 r²SCAN barriers differed in VASP by 0.05 eV (root mean square; 6%). Against the RPA at the same structures, 36 barriers of defects with H were on average 12% lower in r²SCAN, and 7 to 8% in HSE06 and DD-PBE0, while HISS's scattered by 12%. For 24 of bare vacancies, the root mean square difference was 5% in HSE06 and DD-PBE0, 10% in r²SCAN and 14% in HISS.", "lab_check": "We found no measured barrier or rate that is known to be this defect's, so these values are unchecked. Models of films' anneals and transistors' drift that were built on like calculations have missed their tests against measurements.", "cell": {"atoms": "Ga12 Zn60 O78", "side_Å": 12.43, "film's_density_g/cm³": 5.27}, "site": "cell 1, site 130 (GaZn3), an O that was chosen at random, apart from its cell's others", "charges": [{"charge": "+1", "start": {"vacant_O_site_in_the_perfect_film": {"its_metals_(and_how_many_O_each_has)": "Zn at 1.91 Å (4 O), Zn at 1.95 Å (4 O), Zn at 2.00 Å (4 O), Ga at 2.08 Å (5 O)", "Bader_charge_e": -1.3, "electron's_potential_energy_over_the_mean_at_O_eV": 0.2}, "hydrogen_is": "H on metal", "hydrogen": [{"nearest_O_Å": 2.802, "Bader_charge_e": -0.44}]}, "search": "36 relaxations at neighbouring places, 27 NEBs and 33 saddles", "hops": [{"hop": "from H on metal to a hydroxyl", "saddles_on_the_way": 1, "H_moves_Å": [2.19], "film's_change": {"furthest_move": "Zn by 0.63 Å", "move_over_0.5_Å": "2 Zn", "bonds_broken": "4 Zn–O", "bonds_made": "1 Zn–O"}, "saddle": {"its_unstable_mode_moves_most": "H", "hydrogen": [{"nearest_O_Å": 1.419, "next_O_Å": 2.64, "between_those_O_Å": 3.04, "its_metals": "Zn at 1.85 Å (3 O), Zn at 1.85 Å (3 O)", "Bader_charge_e": 0.01}], "imaginary_wavenumber_cm⁻¹": 1159}, "end": {"hydrogen_is": "a hydroxyl", "hydrogen": [{"nearest_O_Å": 0.972, "next_O_Å": 2.52, "between_those_O_Å": 2.82, "nearest_O's_metals": "Ga at 1.93 Å (4 O), Zn at 1.99 Å (4 O)", "Bader_charge_e": 0.55}], "trapped_electrons": {"of_the_highest_filled_level": "Zn with 3 O has 16% (and gains 0.47 e), Zn with 3 O has 13% (and gains 0.40 e), Zn with 3 O has 11% (and gains 0.33 e)", "closest_of_those_metals": "Zn–Zn at 2.52 Å, against 3.23 in the perfect film"}}, "end_over_the_start_eV": {"r²SCAN": 0.28, "HSE06": 0.29, "DD-PBE0": 0.34, "HISS": 0.49, "HSE06, relaxed": 0.29}, "barrier_eV": {"r²SCAN": 1.08, "HSE06": 1.18, "DD-PBE0": 1.25, "HISS": 1.44, "HSE06, relaxed": 1.18}, "barrier's_range_across_methods": {"eV": 0.36, "percent_of_their_mean": 30}, "zero-point_change_eV": -0.09, "rates": {"100 °C": {"prefactor_THz": 230.0, "log10_of_the_rate_per_second": {"r²SCAN": -0.3, "HSE06": -1.6, "DD-PBE0": -2.5, "HISS": -5.1, "HSE06, relaxed": -1.6}, "range_in_decades": 4.9, "H's_rate_over_D's": 3.1}, "250 °C": {"prefactor_THz": 85.0, "log10_of_the_rate_per_second": {"r²SCAN": 3.5, "HSE06": 2.6, "DD-PBE0": 1.9, "HISS": 0.0, "HSE06, relaxed": 2.6}, "range_in_decades": 3.5, "H's_rate_over_D's": 2.0}, "400 °C": {"prefactor_THz": 58.0, "log10_of_the_rate_per_second": {"r²SCAN": 5.7, "HSE06": 4.9, "DD-PBE0": 4.4, "HISS": 3.0, "HSE06, relaxed": 4.9}, "range_in_decades": 2.7, "H's_rate_over_D's": 1.7}}}, {"hop": "from H on metal to a hydroxyl", "saddles_on_the_way": 1, "H_moves_Å": [3.54], "film's_change": {"furthest_move": "Zn by 0.52 Å", "move_over_0.5_Å": "1 Zn", "bonds_made": "1 Zn–O"}, "saddle": {"its_unstable_mode_moves_most": "H", "hydrogen": [{"nearest_O_Å": 1.409, "next_O_Å": 2.88, "between_those_O_Å": 3.1, "nearest_O's_metals": "Ga at 1.85 Å (4 O), Zn at 1.92 Å (4 O), Zn at 2.24 Å (3 O)", "its_metals": "Zn at 1.70 Å (3 O), Zn at 1.89 Å (3 O)", "Bader_charge_e": 0.04}], "atoms_within_3.5_Å_of_the_moving_H_xyz": "H 0.00 0.00 0.00; O -0.11 -0.78 -1.17; Zn 0.59 -1.32 0.88; Zn -0.27 0.94 1.61; Zn -1.97 -0.33 -1.30; O -1.70 1.87 -1.38; O 0.36 2.79 0.99; Ga 0.88 -1.47 -2.57; O -3.01 -0.80 0.26; Ga -0.47 3.04 -0.68; Zn 2.93 0.30 1.12; O 0.01 -3.07 0.71; O 2.54 -1.57 1.18; O 3.21 0.07 -0.82; O 0.99 2.73 -1.78; O -2.03 1.56 2.26; O 1.10 1.19 3.04", "imaginary_wavenumber_cm⁻¹": 1243}, "end": {"hydrogen_is": "a hydroxyl", "hydrogen": [{"nearest_O_Å": 0.971, "next_O_Å": 2.25, "between_those_O_Å": 2.84, "nearest_O's_metals": "Ga at 1.94 Å (4 O), Zn at 2.02 Å (5 O), Zn at 2.34 Å (3 O)", "Bader_charge_e": 0.58}], "trapped_electrons": {"of_the_highest_filled_level": "Zn with 3 O has 15% (and gains 0.48 e), Zn with 3 O has 15% (and gains 0.46 e), Zn with 3 O has 10% (and gains 0.27 e)", "closest_of_those_metals": "Zn–Zn at 2.47 Å, against 3.23 in the perfect film"}}, "end_over_the_start_eV": {"r²SCAN": -0.24, "HSE06": -0.23, "DD-PBE0": -0.2, "HISS": -0.05, "HSE06, relaxed": -0.24}, "barrier_eV": {"r²SCAN": 1.34, "HSE06": 1.44, "DD-PBE0": 1.51, "HISS": 1.73, "HSE06, relaxed": 1.44}, "barrier's_range_across_methods": {"eV": 0.39, "percent_of_their_mean": 26}, "zero-point_change_eV": -0.09, "rates": {"100 °C": {"prefactor_THz": 240.0, "log10_of_the_rate_per_second": {"r²SCAN": -3.7, "HSE06": -5.1, "DD-PBE0": -6.0, "HISS": -9.0, "HSE06, relaxed": -5.1}, "range_in_decades": 5.3, "H's_rate_over_D's": 3.6}, "250 °C": {"prefactor_THz": 73.0, "log10_of_the_rate_per_second": {"r²SCAN": 1.0, "HSE06": 0.0, "DD-PBE0": -0.7, "HISS": -2.8, "HSE06, relaxed": 0.0}, "range_in_decades": 3.8, "H's_rate_over_D's": 2.1}, "400 °C": {"prefactor_THz": 47.0, "log10_of_the_rate_per_second": {"r²SCAN": 3.7, "HSE06": 2.9, "DD-PBE0": 2.4, "HISS": 0.7, "HSE06, relaxed": 2.9}, "range_in_decades": 2.9, "H's_rate_over_D's": 1.8}}}, {"hop": "H moves among the metals", "saddles_on_the_way": 1, "H_moves_Å": [3.15], "film's_change": {"furthest_move": "O by 1.31 Å", "move_over_0.5_Å": "6 O and 5 Zn", "bonds_broken": "5 Zn–O", "bonds_made": "4 Zn–O"}, "saddle": {"its_unstable_mode_moves_most": "H", "hydrogen": [{"nearest_O_Å": 2.303, "its_metals": "Zn at 1.79 Å (4 O), Ga at 1.84 Å (4 O), Zn at 2.10 Å (3 O)", "Bader_charge_e": -0.44}], "imaginary_wavenumber_cm⁻¹": 262}, "end": {"hydrogen_is": "H on metal", "hydrogen": [{"nearest_O_Å": 2.399, "its_metals": "Zn at 1.64 Å (3 O), Zn at 1.90 Å (4 O), Ga at 2.09 Å (4 O)", "Bader_charge_e": -0.43}]}, "end_over_the_start_eV": {"r²SCAN": 1.79, "HSE06": 1.85, "DD-PBE0": 1.89, "HISS": 1.99, "HSE06, relaxed": 1.85}, "barrier's_range_across_methods": {"eV": 0.25, "percent_of_their_mean": 12}, "zero-point_change_eV": -0.05, "rates": {"100 °C": {"prefactor_THz": 15.0, "log10_of_the_rate_per_second": {"r²SCAN": -14.5, "HSE06": -15.3, "DD-PBE0": -15.9, "HISS": -17.9, "HSE06, relaxed": -15.4}, "range_in_decades": 3.4, "H's_rate_over_D's": 1.3}, "250 °C": {"prefactor_THz": 12.0, "log10_of_the_rate_per_second": {"r²SCAN": -6.7, "HSE06": -7.3, "DD-PBE0": -7.6, "HISS": -9.1, "HSE06, relaxed": -7.3}, "range_in_decades": 2.4, "H's_rate_over_D's": 1.2}, "400 °C": {"prefactor_THz": 10.0, "log10_of_the_rate_per_second": {"HSE06": -2.8, "DD-PBE0": -3.1, "HISS": -4.2, "HSE06, relaxed": -2.8}, "range_in_decades": 1.9, "H's_rate_over_D's": 1.2}}}]}], "note_on_the_runs": "A run of rough relaxations has up to four, with the time of all and the steps of the longest.", "run_times": ["rough r²SCAN relaxations of a search, in our DFT code, 9 runs (150 atoms): 330 to 1,476 s each on 4 vCPUs (AMD EPYC, Intel Xeon).", "rough r²SCAN bands, with their saddles and descents, in our DFT code, 23 runs (150 atoms): 189 to 5,212 s each on 4 vCPUs (AMD EPYC, Intel Xeon).", "rough r²SCAN bands, with their saddles and descents, in our DFT code, 4 runs (150 atoms): 56 to 660 s each on 8 vCPUs (AMD EPYC).", "r²SCAN saddle search and single point, in our DFT code, 3 runs (150 atoms): 156 to 273 s each on 8 vCPUs (AMD EPYC).", "single points in HSE06, DD-PBE0, HISS, with the search for lower states, in our DFT code, 6 runs (150 atoms): 38 to 59 s each on one H100.", "HSE06 saddle search and single point, in our DFT code, 3 runs (150 atoms): 23 to 33 s each on one H100.", "r²SCAN relaxation and single point, in our DFT code, 3 runs (150 atoms): 137 to 361 s each on 8 vCPUs (AMD EPYC, Intel Xeon).", "HSE06 relaxation and single point, in our DFT code, 3 runs (150 atoms): 21 to 32 s each on one H100.", "the whole cell's rough r²SCAN force constants, by finite differences, in our DFT code, 4 runs (150 atoms): 141 to 166 s each on one H100."]}